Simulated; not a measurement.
{"formula": "HfZr3Pd4", "space_group": "Pm", "property": "orbital make-up of the electronic states", "method": {"name": "r²SCAN, with Löwdin's projections of the states", "program": "our DFT code", "known_error": "In our tests on 61 crystals, our DFT code and VASP agreed within 0.05 eV on a centre and 1 point on a share nine times in ten, but another choice of orbitals often changes a share by 10 to 60% of itself, and typically moves a centre by 0.1 eV, or by 0.3 for an early metal's d and 0.7 for a metal's p."}, "notes": ["Our DFT code projects the states on free atoms' orbitals, made orthogonal by Löwdin's method, and our own script averages over energy, so counts and shares are approximate.", "A shell's centre is the mean energy of the middle 80% of its filled states, over all its element's atoms, and its marks are the means around their 10% and 90% points. Its count includes its share of the bonds, so a formally empty shell has one too.", "Energies are from the Fermi level, and states are counted down to −12 eV, or −17 for Hf 5d and Zr 4d. A shell may have gaps between its marks, so its centre is a mean and needn't be a level. Weight in a distant band can pull a mark far out, and the centre too.", "Densities of states are of both spins, and are converged to about 5%, except beside narrow peaks and in dips. Those at the Fermi level are averaged over about 0.1 eV, so beside a steep edge they take in its tail.", "The rest of the states lies in shells that aren't named, such as most elements' outer s, or in no orbital, as between the atoms. Most metals' empty p shells aren't projected on, so their neighbours' counts and shares take in part of that weight.", "These states are calculated without spin–orbit coupling, which would split Hf 5d."], "structure": {"cell": {"a": 5.404, "b": 4.419, "c": 6.327, "beta": 91.23}, "sites": [["Hf", "1a", 0, 0, 0], ["Zr", "1a", 0.2088, 0, 0.4975], ["Zr", "1b", 0.5057, 0.5, 0.8549], ["Zr", "1b", 0.7137, 0.5, 0.3522], ["Pd", "1a", 0.5113, 0, 0.1316], ["Pd", "1a", 0.7017, 0, 0.6314], ["Pd", "1b", 0.014, 0.5, 0.7282], ["Pd", "1b", 0.1984, 0.5, 0.2147]], "relaxed_in": "r²SCAN", "starting_structure": "a guess, made by putting other elements into another crystal's structure, and relaxing or resizing it with learned potentials"}, "values": {"filled_shells": {"Hf 5d": {"electrons_per_atom": 2.9, "centre_eV": -2.52, "lower_mark_eV": -5.1, "upper_mark_eV": -0.3}, "Zr 4d": {"electrons_per_atom": 2.9, "centre_eV": -2.34, "lower_mark_eV": -5.1, "upper_mark_eV": -0.3}, "Pd 4d": {"electrons_per_atom": 9.1, "centre_eV": -4.1, "lower_mark_eV": -5.2, "upper_mark_eV": -2.9}}, "states_at_the_fermi_level_per_eV_per_atom": 0.76, "mean_states_per_eV_per_atom_in_ranges_from_the_fermi_level": {"−1.5 to 0 eV": 0.62, "−0.3 to 0 eV": 0.72, "0 to 0.3 eV": 0.99, "0 to 1.5 eV": 1.02}, "shares_at_the_fermi_level_percent": {"Zr 4d": 54, "Hf 5d": 15, "Pd 4d": 10, "the rest": 20}, "states_at_the_fermi_level_per_eV_per_atom_of_its_element": {"Hf 5d": 0.94, "Zr 4d": 1.1, "Pd 4d": 0.15}}, "ground_state": {"method": "r²SCAN", "program": "our DFT code", "energy_above_hull_meV_per_atom": 14, "magnetic_order": "none"}, "notes_on_the_results": {"notes": ["Within 1.5 eV of the Fermi level the density of states, per eV and atom and averaged over about 0.1 eV, is highest (1.25) at +1.25 eV. Within 1.5 eV of the Fermi level it is lowest (0.41) at the lower end of that range."]}, "run_times": {"this_property": ["Our DFT code, r²SCAN single point with density of states (8 atoms, 336 k-points, 1,980-point k-mesh for the density of states): 68 s on 16 vCPUs (AMD EPYC)."]}}